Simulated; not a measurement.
{"property": "nucleation of a metal on a surface: a small cluster, flat against heaped", "metal": "W", "atoms": 6, "substrate": "monolayer MoS₂", "series": ["W clusters on monolayer MoS₂, by the number of atoms", "Clusters of 6 atoms on monolayer MoS₂, by the metal", "Clusters of 6 W atoms, by the substrate"], "slab": "It's one free-standing layer. Its cell has 48 atoms.", "method": "Plane-wave PAW DFT, with a dipole correction, a 2×2 k-mesh and 0.03 eV of Gaussian smearing, from which the energies are extrapolated to none. r²SCAN+rVV10 (cutoff 450 eV) chose the structures. PBEsol (420 eV) and rev-vdW-DF2 (420 eV) relaxed those again wherever they give a value, with no wider search. Each of these has its own lattice constant. HSE06+D3(BJ) (420 eV) gives single points on r²SCAN+rVV10's structures. In the DFT code each final energy had a search for lower electronic states with collinear spins, which doesn't try every magnetic order. There is no spin–orbit, zero-point or thermal term, and no vibrations were calculated. The free atom is in each method's lowest state, which needn't be the real atom's.", "search": "The learned potentials PET-MAD-S v1.6.0 and PET-OMat-S v1.0.0 (with D3) and a third one relaxed 490 random, grown and altered starts, and any that split or came within 4.3 Å of its periodic image was dropped. r²SCAN+rVV10 at 450 eV on a 1×1 k-mesh shifted off Γ began to relax 24 of their low structures, and went on with 5, of which 3 had the full settings. A potential also chose some of the relaxations' steps, but every structure here ends on DFT's own forces (at most 0.06 eV/Å, or 0.08 in the other relaxed methods).", "definitions": "A cluster is heaped if an atom sits on top of others, or stands over 1.2 Å above one and clearly further from the slab, so an upright one counts. Any other is called flat, and can be tilted, puckered or even three-dimensional. Either may be a saddle. One under which a bond of the slab has parted counts apart, as reacted. Reactions, alloying and defects weren't searched for. But for their difference, the energies are of the lower of flat and heaped, and a positive binding is a gain.", "known_errors": "This method missed our own marks against measurements. In r²SCAN+rVV10, dimers' binding on metals had a median error of 47% (0.09 eV; always guessing the measured median gives 34%), too strong in 6 of 14, with the right sign in 10 of 11 changes over 0.1 eV. Lone atoms' binding, nearly all on metals, had a median error of 26% (0.53 eV; always guessing the measured median gives 15%), too strong in 21 of 26, with the right sign in 48 of 62 changes over 0.1 eV. Whether the flat cluster of six is the lower gave the observed wetting in 50 of 59 pairs, and wrongly said 'wets' in 9 and 'does not wet' in 0, while guessing that metals alone are wetted gets 50. No nitride, silica or passivated face was among these. A search of twice the effort from another seed, on 25 random pairs of this sort, ended over 0.1 eV lower for 8 of 129 structures and as much higher for 1 (by at most 1.2 eV, or 11% of that one's binding against free atoms). It found 6 forms that the first hadn't, and missed 3. With a denser mesh (and a metal one layer thicker) or a wider sheet, the binding per atom of 12 clusters of four against free atoms moved by at most 0.09 eV (2%). Heaped less flat moved by at most 0.11 eV (10% of its mean size), but for one case whose new search missed the lowest heap, by 2.0 eV.", "doubts": ["Some of these results are doubtful; see the notes after them."], "energies_eV": {"heaped less flat, for the whole cluster (positive if flat is lower)": {"r²SCAN+rVV10": -3.32, "PBEsol": -3.6, "rev-vdW-DF2": -3.02, "HSE06+D3(BJ)": -2.9}, "binding per atom, against lone adatoms": {"r²SCAN+rVV10": 3.22, "HSE06+D3(BJ)": 3.02}, "binding of the last atom, against a lone adatom": {"r²SCAN+rVV10": 4.81}, "energy per atom over the bulk metal": {"r²SCAN+rVV10": 3.21, "PBEsol": 3.04, "rev-vdW-DF2": 2.96}, "binding per atom, against free atoms": {"r²SCAN+rVV10": 5.14, "PBEsol": 6.1, "rev-vdW-DF2": 5.77, "HSE06+D3(BJ)": 5.08}, "binding against two clusters, of 4 and 2 atoms": {"r²SCAN+rVV10": 5.83, "HSE06+D3(BJ)": 5.46}, "binding against two clusters, of 3 and 3 atoms": {"r²SCAN+rVV10": 7.22, "PBEsol": 7.64, "rev-vdW-DF2": 7.34}}, "agreement_on_the_sign": {"heaped less flat, for the whole cluster (positive if flat is lower)": "all 4 methods agree", "binding per atom, against lone adatoms": "all 4 methods agree"}, "reacted_over_the_lowest_intact_in_r²SCAN+rVV10_eV": -2.25, "structures_in_r²SCAN+rVV10": {"surface_cell_ang": [[12.69, 0.0], [6.34, 10.99]], "flat": {"shape": "planar", "raised_atoms": 0, "distances_between_neighbours_ang": [2.26, 2.26, 2.44, 2.44, 2.46, 2.48, 2.5, 2.74, 2.75], "each_atom's_nearest_in_the_slab_ang": ["S 2.41", "S 2.43", "S 2.40", "S 2.37", "S 2.39", "S 2.42"], "heights_over_the_clean_slab's_highest_atom_but_H_ang": [2.36, 2.34, 2.31, 2.28, 2.35, 2.33], "largest_move_of_a_slab_atom_but_H_ang": 0.1, "bader_charge_e": 1.67, "atoms'_Hirshfeld_moments_muB": [0.6, -0.6, -0.6, 0.1, 0.6, -0.6], "moment_of_the_cell_muB": 0.0, "highest_filled_and_lowest_empty_level_on_the_mesh_from_the_vacuum_eV": [-4.37, -4.18], "binding_within_the_cluster_lifted_off_and_frozen_eV": 21.17, "binding_of_that_frozen_cluster_to_the_slab_eV": 6.36, "distance_to_its_periodic_image_ang": 7.5, "atoms_from_its_middle_ang": ["W -0.85 -2.31 0.03", "W 1.41 -2.32 0.01", "W -1.78 -0.01 -0.02", "W 0.65 0.00 -0.05", "W -0.85 2.30 0.02", "W 1.41 2.34 0.00"], "nearest_slab_atoms_ang": ["S 0.62 -0.01 -2.41", "S -1.03 2.75 -2.32", "S -2.58 -0.02 -2.29", "S -1.03 -2.78 -2.32", "S 2.10 2.71 -2.28", "S 2.12 -2.73 -2.28"]}, "heaped": {"shape": "three-dimensional", "raised_atoms": 3, "distances_between_neighbours_ang": [2.42, 2.42, 2.42, 2.56, 2.56, 2.56, 2.56, 2.57, 2.57, 2.68, 2.69, 2.69], "each_atom's_nearest_in_the_slab_ang": ["S 2.31, S 2.51, S 2.51", "S 2.31, S 2.51, S 2.51", "S 2.31, S 2.51, S 2.51", "S 4.05", "S 4.05", "S 4.05"], "heights_over_the_clean_slab's_highest_atom_but_H_ang": [1.57, 1.57, 1.57, 3.66, 3.67, 3.66], "largest_move_of_a_slab_atom_but_H_ang": 0.14, "bader_charge_e": 1.89, "atoms'_Hirshfeld_moments_muB": [0.3, 0.3, 0.3, 0.1, 0.1, 0.1], "moment_of_the_cell_muB": 2.0, "highest_filled_and_lowest_empty_level_on_the_mesh_from_the_vacuum_eV": [-3.76], "binding_within_the_cluster_lifted_off_and_frozen_eV": 23.91, "binding_of_that_frozen_cluster_to_the_slab_eV": 6.94, "distance_to_its_periodic_image_ang": 10.0, "atoms_from_its_middle_ang": ["W -1.34 -0.77 -1.05", "W 0.01 1.55 -1.05", "W 1.35 -0.77 -1.05", "W -1.21 0.70 1.05", "W 1.21 0.70 1.05", "W 0.00 -1.40 1.05"], "nearest_slab_atoms_ang": ["S 0.00 0.00 -2.76", "S 3.19 0.00 -2.57", "S 1.59 2.76 -2.57", "S -3.18 0.00 -2.57", "S -1.59 -2.75 -2.57", "S 1.60 -2.75 -2.57", "S -1.58 2.76 -2.57", "Mo -1.61 -0.93 -4.23", "Mo 1.62 -0.93 -4.23", "Mo 0.00 1.87 -4.23"]}, "reacted": {"shape": "three-dimensional", "distances_between_neighbours_ang": [2.38, 2.49, 2.51, 2.51, 2.52, 2.53, 2.53, 2.54, 2.84, 2.9, 2.98], "each_atom's_nearest_in_the_slab_ang": ["S 2.54, S 2.79", "S 2.35", "S 2.37", "Mo 2.73, S 2.79, Mo 2.95, Mo 2.95, S 2.96", "S 2.79", "S 2.32, S 2.41, S 2.44"], "heights_over_the_clean_slab's_highest_atom_but_H_ang": [2.04, 1.66, 3.39, 0.58, 2.42, 1.63], "slab_bonds_parted": {"Mo–S": 3}, "largest_move_of_a_slab_atom_but_H_ang": 4.47, "bader_charge_e": 2.64, "atoms'_Hirshfeld_moments_muB": [0.0, 0.0, 0.0, 0.0, 0.0, 0.0], "moment_of_the_cell_muB": 0.0, "highest_filled_and_lowest_empty_level_on_the_mesh_from_the_vacuum_eV": [-4.66, -3.95], "distance_to_its_periodic_image_ang": 8.8, "atoms_from_its_middle_ang": ["W -1.60 0.95 0.09", "W -1.06 -1.47 -0.29", "W 0.26 0.36 1.44", "W 0.75 -0.15 -1.37", "W 1.09 -1.83 0.46", "W 0.57 2.15 -0.33"], "nearest_slab_atoms_ang": ["S 1.69 2.24 1.70", "S -1.23 -2.98 -2.08", "S 2.06 2.81 -2.10", "S -1.12 2.77 -1.98", "S -2.78 -0.08 -1.91", "Mo 2.00 -0.99 -3.64", "S 3.46 0.00 -2.01", "S 1.95 -2.77 -2.02", "Mo 0.43 1.81 -3.55", "Mo -1.14 -0.99 -3.47"]}}, "states_in_HSE06+D3(BJ)": {"flat": {"moment_of_the_cell_muB": 0.0, "highest_filled_and_lowest_empty_level_on_the_mesh_from_the_vacuum_eV": [-4.37, -3.93]}, "heaped": {"moment_of_the_cell_muB": 2.0, "highest_filled_and_lowest_empty_level_on_the_mesh_from_the_vacuum_eV": [-3.77, -3.25]}, "clean slab": {"band_edges_from_the_vacuum_on_a_3x3_mesh_through_Gamma_eV": [-6.38, -4.23]}, "D3's_part_of_heaped_less_flat_which_can_jump_with_coordination_eV": 0.75}, "lone_adatom": {"binding_against_the_free_atom_eV": {"r²SCAN+rVV10": 1.92, "HSE06+D3(BJ)": 2.06}, "in_r²SCAN+rVV10": {"each_atom's_nearest_in_the_slab_ang": ["S 2.36, S 2.36, S 2.36"], "heights_over_the_clean_slab's_highest_atom_but_H_ang": [1.47], "largest_move_of_a_slab_atom_but_H_ang": 0.12, "bader_charge_e": 0.76, "atoms'_Hirshfeld_moments_muB": [3.7], "moment_of_the_cell_muB": 6.0, "highest_filled_and_lowest_empty_level_on_the_mesh_from_the_vacuum_eV": [-4.89, -4.35]}}, "free_atom's_unpaired_electrons": {"r²SCAN+rVV10": 6.0, "PBEsol": 6.0, "rev-vdW-DF2": 6.0, "HSE06+D3(BJ)": 6.0}, "bulk_metal_cohesive_energy_eV": {"r²SCAN+rVV10": 8.35, "PBEsol": 9.14, "rev-vdW-DF2": 8.73}, "clean_slab_in_r²SCAN+rVV10": {"band_edges_from_the_vacuum_on_a_3x3_mesh_through_Gamma_eV": [-6.16, -4.39]}, "other_runs": "Those of the lone adatom, the clean slab and the other references are in this pair's record of two atoms, and each smaller cluster's in its own.", "notes_on_the_results": {"doubts": ["With 1, 2, 3, 4, 5 and 6 W a reacted structure lies lower in r²SCAN+rVV10, so the intact ones that the energies use are only metastable.", "The program questioned the state or energy of the flat cluster of 5 in r²SCAN+rVV10 (unconfirmed_state)."]}, "run_times": ["relaxations with a learned potential, and not DFT, 5 runs (54 atoms): 1 to 12 s each on one shared H100.", "search for a cluster's structures on the learned potential PET-MAD-S v1.6.0 (54 atoms): 223 s on 8 vCPUs (AMD EPYC).", "search for a cluster's structures on the learned potential PET-OMat-S v1.0.0 (54 atoms): 221 s on 8 vCPUs (AMD EPYC).", "r²SCAN+rVV10 points of a first look at a cluster, in the DFT code, 12 runs (54 atoms): 184 to 537 s each on 8 vCPUs (AMD EPYC).", "r²SCAN+rVV10 points of a first look at a cluster (first steps chosen on PET-MAD-S v1.6.0, corrected to them), in the DFT code, 8 runs (54 atoms): 236 to 425 s each on 8 vCPUs (AMD EPYC).", "r²SCAN+rVV10 points of a first look at a cluster (first steps chosen on PET-OMat-S v1.0.0, corrected to them), in the DFT code, 4 runs (54 atoms): 206 to 353 s each on 8 vCPUs (AMD EPYC).", "r²SCAN+rVV10 points that relax a cluster, in the DFT code, 4 runs (54 atoms): 54 to 151 s each on 8 vCPUs (AMD EPYC).", "r²SCAN+rVV10 points that relax a cluster (first steps chosen on PET-MAD-S v1.6.0, corrected to them), in the DFT code (54 atoms): 178 s on 8 vCPUs (AMD EPYC).", "r²SCAN+rVV10 points that relax a cluster, with the search for lower states, in the DFT code, 3 runs (54 atoms): 305 to 470 s each on 16 vCPUs (AMD EPYC).", "PBEsol points that relax a cluster, with the search for lower states, in the DFT code, 2 runs (54 atoms): 136 to 328 s each on 16 vCPUs (AMD EPYC).", "rev-vdW-DF2 points that relax a cluster, with the search for lower states, in the DFT code, 2 runs (54 atoms): 212 to 323 s each on 16 vCPUs (AMD EPYC).", "HSE06+D3(BJ) single point of a cluster on its slab, with the search for lower states, in the DFT code, 2 runs (54 atoms): 44 to 63 s each on one H100.", "r²SCAN+rVV10 single points of a cluster lifted off its slab, with the search for lower states, in the DFT code, 2 runs (6 atoms): 94 to 216 s each on 8 vCPUs (AMD EPYC)."]}